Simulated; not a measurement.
{"formula": "Ba2AlSbTe5", "space_group": "Pnma", "property": "orbital make-up of the electronic states", "method": {"name": "r²SCAN+rVV10, with Löwdin's projections of the states", "program": "our DFT code", "known_error": "In our tests on 61 crystals, our DFT code and VASP agreed within 0.05 eV on a centre and 1 point on a share nine times in ten, but another choice of orbitals often changes a share by 10 to 60% of itself, and typically moves a centre by 0.1 eV, or by 0.3 for an early metal's d and 0.7 for a metal's p."}, "notes": ["Our DFT code projects the states on free atoms' orbitals, made orthogonal by Löwdin's method, and our own script averages over energy, so counts and shares are approximate.", "A shell's centre is the mean energy of the middle 80% of its filled states, over all its element's atoms, and its marks are the means around their 10% and 90% points. Its count includes its share of the bonds, so a formally empty shell has one too.", "Energies are from the valence-band top, and states are counted down to −17 eV. A shell may have gaps between its marks, so its centre is a mean and needn't be a level. Weight in a distant band can pull a mark far out, and the centre too.", "The shares of the highest filled and the lowest empty state are means over any states that are degenerate with them. Those within 0.3 eV can differ, since a flatter band nearby can outweigh that state.", "The rest of the states lies in shells that aren't named, such as most elements' outer s, or in no orbital, as between the atoms. Most metals' empty p shells aren't projected on, so their neighbours' counts and shares take in part of that weight.", "The empty d shell of Ba is projected on for the shares, and not for the counts.", "The d shell of Ba is wide enough to take in part of the neighbours' states, so its weight in the filled states can be too high.", "These states are calculated without spin–orbit coupling, which would split Ba 5p, Sb 5p and Te 5p.", "The remaining notes are on the crystal's structure and ground state.", "The gap in r²SCAN+rVV10 is typically 20 to 30% too narrow, by our tests.", "With spin–orbit coupling a gap in r²SCAN+rVV10 is usually too narrow, so it needn't be nearer the real one than the gap without."], "caution": "The crystal's structure or ground state is in some doubt; see the notes after the results.", "values": {"filled_shells": {"Ba 5p": {"electrons_per_atom": 6.0, "centre_eV": -12.92, "lower_mark_eV": -13.0, "upper_mark_eV": -12.6}, "Al 3p": {"electrons_per_atom": 2.0, "centre_eV": null, "lower_mark_eV": null, "upper_mark_eV": -1.4}, "Sb 5s": {"electrons_per_atom": 1.9, "centre_eV": -8.43, "lower_mark_eV": -11.8, "upper_mark_eV": -2.3}, "Sb 5p": {"electrons_per_atom": 2.8, "centre_eV": null, "lower_mark_eV": null, "upper_mark_eV": -0.8}, "Te 5s": {"electrons_per_atom": 1.8, "centre_eV": -10.15, "lower_mark_eV": -11.5, "upper_mark_eV": -6.7}, "Te 5p": {"electrons_per_atom": 4.8, "centre_eV": -1.58, "lower_mark_eV": -3.9, "upper_mark_eV": -0.4}}, "shares_within_0.3_eV_of_the_valence_band_top_percent": {"Te 5p": 78, "Sb 5p": 8, "Sb 5s": 4, "Ba 5d": 4, "Al 3p": 1, "Te 5s": 1, "the rest": 3}, "shares_within_0.3_eV_of_the_conduction_band_bottom_percent": {"Sb 5p": 34, "Te 5p": 25, "Ba 5d": 11, "Al 3p": 7, "Te 5s": 5, "Sb 5s": 2, "the rest": 17}, "shares_of_the_highest_filled_state_percent": {"Te 5p": 75, "Sb 5p": 9, "Sb 5s": 7, "Ba 5d": 3, "Al 3p": 1, "Te 5s": 1, "the rest": 3}, "shares_of_the_lowest_empty_state_percent": {"Sb 5p": 36, "Te 5p": 24, "Ba 5d": 8, "Te 5s": 6, "Al 3p": 5, "Sb 5s": 1, "the rest": 20}}, "structure": {"cell": {"a": 13.664, "b": 9.647, "c": 9.878}, "sites": [["Ba", "8d", 0.1744, 0.0079, 0.1225], ["Al", "4c", 0.3991, 0.25, 0.3331], ["Sb", "4c", 0.4672, 0.25, 0.9836], ["Te", "4c", 0.0071, 0.25, 0.9544], ["Te", "4c", 0.2148, 0.25, 0.3927], ["Te", "4c", 0.2771, 0.25, 0.8788], ["Te", "8d", 0.0608, 0.5337, 0.6794]], "relaxed_in": "r²SCAN+rVV10", "starting_structure": "a guess, made by putting other elements into another crystal's structure, and relaxing or resizing it with learned potentials"}, "ground_state": {"method": "r²SCAN+rVV10", "program": "our DFT code", "energy_above_hull_meV_per_atom": 0, "magnetic_order": "none"}, "notes_on_the_results": {"notes": ["Part of Al 3p lies far down, among the s bands, which pull its lower mark down to −10.9 eV, and can pull its centre too, which comes out at −4.75 eV, so neither is given as a value.", "Part of Sb 5p lies far down, among the s bands, which pull its lower mark down to −8.7 eV, and can pull its centre too, which comes out at −3.17 eV, so neither is given as a value.", "The highest energy at which Ba 5p holds most of the states is −12.80 eV, and the next band begins 0.70 eV above that.", "The remaining notes are on the crystal's structure and ground state.", "The ground state's band edges weren't searched for again with spin–orbit coupling, so its gap with that may be too wide."]}, "run_times": {"this_property": ["Our DFT code, r²SCAN+rVV10 single point with density of states, 2 runs (36 atoms, 3×3×3 k-mesh, 144-point k-mesh for the density of states): 4.2 to 4.4 min each on 16 vCPUs (AMD EPYC).", "Of these, the runs added for the analysis of the shells (methods run: r²SCAN+rVV10) used 66 vCPU-minutes.", "Of these, the runs added for the analysis of the band edges (methods run: r²SCAN+rVV10) used 70 vCPU-minutes.", "A calculation may also rest on runs that weren't added for it."]}}